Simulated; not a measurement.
{"property": "local vibrational modes of a defect", "host": "rock-salt MgO", "formula": "MgO", "defect": "B on a site of Mg", "symbol": "B_Mg", "charge": "0", "space_group_of_the_host": "Fm-3m", "series": ["Local modes of an atom on a site of Mg in rock-salt MgO", "Local modes of B_Mg in rock-salt MgO, by charge", "Local modes of B_Mg(0) across hosts"], "method": "Every value is calculated by DFT, and not measured, in the plane-wave PAW program VASP 6.6.1, and is in the meta-GGA r²SCAN unless it's under another method's name. The cell has 78 sites, on the lattice of r²SCAN in our DFT code, with one mean-value k-point, a cutoff of 500 eV and the PAW files B_GW, Mg and O_GW_new. Each run began with a rough one in PBEsol. The form and spin that it starts from were the lowest at this charge in HSE06, in a search of many sites, shapes and spins in our DFT code, on an earlier build, in which this charge is stable for some Fermi levels. That leaves out states whose carrier spreads into the host's bands. Such a search misses a lower form in about 4% of cases. r²SCAN relaxed that start, and moved the light atom (B#1) by ±0.02 Å along three axes. The other force constants began as the perfect supercell's in r²SCAN, with guessed springs for new bonds. Those that a local mode needs were then calculated, by further moves along it, until at least 95% of it lay along calculated moves. That analysis is by our own code. To compare methods, the screened hybrid HSE06 and the GGAs PBEsol and RPBE were each set to relax the defect in that cell, and to move it there along the highest of those modes, up to three (only the highest of a degenerate set), allowing for a small change in their shape. All keep that one lattice. Each method's own would change its values. There is no dispersion term, spin–orbit coupling, temperature or zero-point expansion of the lattice.", "lab_check": "For modes of heavier atoms, r²SCAN passed a check against 45 measured lines in semiconductors, with none in an oxide. It found no mode for one. Its harmonic values of the rest were 2.0% off on average and 9% at worst, and its changes between defects in one host were 8% off, with the right sign in 269 of the 270 that were over 3%. HSE06 was about 2% off, and PBEsol and RPBE 3 to 4% too low. Over both H and heavier atoms, 45 isotope shifts were 4.6% off. Most of the measured lines were read in abstracts, reviews and tables, and no mode in a gap of the host's bands was among them.", "known_error": "In 95 defects in oxides, nitrides and other crystals with wide gaps, a cell of about twice this size changed local modes by 0.5% on average and 2.6% at most, but for one that relaxed otherwise. A 2×2×2 k-mesh changed those of about 120 defects by 0.2% on average and 3% at most. Harder PAW files at 950 eV changed 115 defects' modes by 0.5% on average and 7% at most. Moving every atom changed three defects' by at most 0.2%. A mode near a band's edge can count as local in one cell and not in another, and one can be missed if it's weakly localised, above all in a gap, or if it lies mostly on a displaced neighbour. Under 1,000 cm⁻¹ HSE06's values, which come from its forces, are now and then rough. ", "definitions": "A local mode here lies outside the perfect crystal's phonon bands (over 1% above their top, or in a gap and 2.5% clear of them), and has at least 30% of its kinetic energy on the light atoms and their neighbours. The defect's other atoms may have modes of their own, which are given apart, and only where they were calculated and lie over 2% above the bands. The point group is that of the atoms within about 3 Å of the defect, to 0.05 Å. Modes that it makes degenerate are given as one, at their mean, since the cell's shape and its k-points can split them, and can lower the point group too. Wavenumbers are harmonic unless they're called anharmonic, and are for each element's commonest isotope. Whether a mode shows in infrared absorption or Raman scattering isn't calculated. A light atom's force constants and own wavenumbers are with every other atom held, along its three principal axes, and aren't lines of a spectrum. Its quartiles are those of the wavenumbers among which its kinetic energy along that axis is shared once all atoms move. Inside the host's bands these are rough, since they rest mostly on the perfect crystal's force constants, and are no sharp lines. A small v is a vacancy.", "structure_in_r²SCAN": {"shape": "One B lies 0.69 Å from a 6-fold site of Mg, with 3 O at 1.55 Å and 3 Mg at 2.53 to 2.54 Å.", "point_group": "C3v", "atoms_Å": {"B#1": "0.000 0.000 0.000", "O#2": "1.490 -0.293 0.295", "O#3": "-0.294 1.491 0.295", "O#4": "-0.295 -0.293 -1.492", "Mg#5": "1.770 1.773 0.387", "Mg#6": "1.774 -0.383 -1.776", "Mg#7": "-0.383 1.773 -1.778"}, "largest_force_left_eV/Å": 0.006}, "electrons_in_r²SCAN": {"net_spin_μB": 1, "moments_in_the_atoms'_spheres_μB": {"B#1": 0.44}, "least_gap_within_one_spin_at_the_k_point_eV": 2.2, "energies_of_other_net_spins_above_it_unrelaxed_eV": {"3 μB": 6.36}}, "top_of_the_host's_phonon_bands_in_r²SCAN": "703 cm⁻¹, from the force constants of a perfect cell of 160 sites. Those lack the long-range field of the longest longitudinal optical waves, which may lie higher, or in a gap. Without that field a gap among the optical bands can also close, and a mode in it then isn't listed.", "local_modes": [{"r²SCAN_wavenumber_cm⁻¹": 770, "degeneracy": 1, "lies": "10% above the host's phonon bands", "shares_of_its_kinetic_energy": {"B#1": 0.68, "O#2": 0.09, "O#3": 0.08, "O#4": 0.07}, "moves_for_a_longest_of_1": {"B#1": "-0.64 -0.59 0.50", "O#2": "0.27 0.11 -0.09", "O#3": "0.12 0.25 -0.08", "O#4": "0.11 0.10 -0.22", "Mg#5": "0.03 0.04 0.03", "Mg#6": "0.02 -0.03 -0.04", "Mg#7": "-0.03 0.02 -0.03"}, "changes_of_bonds_with_those_moves": {"B#1–O#2": 0.63, "B#1–O#3": 0.55, "B#1–O#4": 0.42, "B#1–Mg#5": 0.83, "B#1–Mg#6": 0.75, "B#1–Mg#7": 0.71}, "direction_of_B#1's_move": "6° from a ⟨111⟩ direction", "isotopes_in_r²SCAN": [{"change": "¹⁰B in place of ¹¹B at B#1", "wavenumber_cm⁻¹": 796, "shift_cm⁻¹": 26.0}], "by_method_cm⁻¹": {"r²SCAN": 770, "HSE06": 785, "PBEsol": 702, "RPBE": 720}, "methods'_range_as_%_of_their_mean": 11.1}, {"r²SCAN_wavenumber_cm⁻¹": 762, "degeneracy": 2, "split_in_this_cell_into_cm⁻¹": [764, 760], "lies": "8% above the host's phonon bands", "shares_of_its_kinetic_energy": {"B#1": 0.55, "O#4": 0.07, "O#3": 0.06, "O#2": 0.06}, "isotopes_in_r²SCAN": [{"change": "¹⁰B in place of ¹¹B at B#1", "wavenumber_cm⁻¹": 783, "shift_cm⁻¹": 21.1}], "by_method_cm⁻¹": {"r²SCAN": 764, "HSE06": 798, "PBEsol": 787, "RPBE": 762}, "methods'_range_as_%_of_their_mean": 4.7}], "light_atoms_in_r²SCAN": [{"atom": "B#1", "neighbours_Å": {"O#2": 1.547, "O#3": 1.548, "O#4": 1.549, "Mg#5": 2.535, "Mg#6": 2.539, "Mg#7": 2.54}, "principal_axes": [{"axis": "-0.59 -0.59 0.56", "force_constant_eV/Å²": 18.8, "own_wavenumber_cm⁻¹": 681, "quartiles_cm⁻¹": [560, 770, 770]}, {"axis": "-0.69 0.72 0.02", "force_constant_eV/Å²": 16.7, "own_wavenumber_cm⁻¹": 642, "quartiles_cm⁻¹": [470, 760, 760]}, {"axis": "0.41 0.37 0.83", "force_constant_eV/Å²": 16.6, "own_wavenumber_cm⁻¹": 640, "quartiles_cm⁻¹": [470, 760, 760]}]}], "bonds_by_method_Å": {"mean from B#1 to O#2, O#3 and O#4": {"r²SCAN": 1.548, "HSE06": 1.534, "PBEsol": 1.532, "RPBE": 1.549}}, "host_crystal": {"primitive_cell_Å": ["2.1019 -2.1019 0.0000", "-2.1019 0.0000 -2.1019", "2.1019 2.1019 0.0000"], "supercell_matrices": {"78 sites": [[-1, 3, 1], [1, 3, 4], [4, 3, 2]]}}, "run_times": ["r²SCAN relaxation, force constants and local modes, in VASP, in the small cell (78 atoms): 4,237 s on 16 vCPUs (Intel Xeon).", "HSE06 relaxation and displacements, in VASP, in the small cell (78 atoms): 1,607 s on 32 vCPUs (AMD EPYC).", "PBEsol relaxation and displacements, in VASP, in the small cell (78 atoms): 579 s on 16 vCPUs (AMD EPYC).", "RPBE relaxation and displacements, in VASP, in the small cell (78 atoms): 500 s on 16 vCPUs (AMD EPYC).", "r²SCAN single point at another spin, in VASP, in the small cell (78 atoms): 162 s on 16 vCPUs (AMD EPYC)."]}